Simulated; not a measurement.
{"series": "The 180° wall on (10-10), the zigzag inversion boundary IDB*, in GaN, on its own relaxed lattice, with a defect at (0.333, 0.667, 0) and (−0.667, −0.333, 0) of the non-polar parent's cell, in a supercell of 216 sites", "what_changes": "the defect", "about": "These values are gathered from the members' own records, and the series may have further members that aren't given here. A pair of members is compared in the methods that have both. The methods disagree on it if two put it in opposite orders, each by more than any stated margin, and it's otherwise too close to tell if one is within that margin. Signs are counted likewise. A percentage is null where the mean size is within the margin. Agreement between methods doesn't show that they're right.", "quantities": [{"quantity": "the defect's binding energy to the wall, in eV", "methods_and_checks": ["Plane-wave PAW DFT at 0 K in the DFT code. The structures are r²SCAN+rVV10's, and the other methods are single points on those, scaled to their own lattices. No measured binding energy was found. In cells of 1.5 to 2.25 times the area, those of 54 cases in wurtzites changed on average by 7% of their mean size (one more took another form), three in PbTiO₃ by 27% and nine in HfO₂ by 23%."], "members": [{"member": "B in place of Ga paired with Sc in place of Ga, neutral", "r²SCAN+rVV10": 0.258, "r²SCAN": 0.263, "PBEsol": 0.249, "LDA": 0.248, "HSE06": 0.27}, {"member": "Mg in place of Ga paired with Hf in place of Ga, neutral", "r²SCAN+rVV10": 0.16, "r²SCAN": 0.153, "PBEsol": 0.151, "LDA": 0.164, "HSE06": 0.149}, {"member": "Sc in place of Ga paired with Sc in place of Ga, neutral", "r²SCAN+rVV10": 0.117, "r²SCAN": 0.109, "PBEsol": 0.115, "LDA": 0.132, "HSE06": 0.107}], "agreement": {"margin": 0.02, "all methods": {"on_each_member's_sign": {"agree": 3, "disagree": 0}, "on_each_pair's_order": {"agree": 3, "disagree": 0}}, "r²SCAN against r²SCAN+rVV10": {"on_each_member's_sign": {"agree": 3, "disagree": 0}, "on_each_pair's_order": {"agree": 3, "disagree": 0}, "mean_difference": -0.00333, "mean_absolute_difference_as_percent_of_the_mean_size": 3.7, "mean_absolute_difference_in_changes_between_members_as_percent_of_their_mean_size": 9.2}, "PBEsol against r²SCAN+rVV10": {"on_each_member's_sign": {"agree": 3, "disagree": 0}, "on_each_pair's_order": {"agree": 3, "disagree": 0}, "mean_difference": -0.00667, "mean_absolute_difference_as_percent_of_the_mean_size": 3.7, "mean_absolute_difference_in_changes_between_members_as_percent_of_their_mean_size": 5.0}, "LDA against r²SCAN+rVV10": {"on_each_member's_sign": {"agree": 3, "disagree": 0}, "on_each_pair's_order": {"agree": 3, "disagree": 0}, "mean_difference": 0.003, "mean_absolute_difference_as_percent_of_the_mean_size": 5.4, "mean_absolute_difference_in_changes_between_members_as_percent_of_their_mean_size": 17.7}, "HSE06 against r²SCAN+rVV10": {"on_each_member's_sign": {"agree": 3, "disagree": 0}, "on_each_pair's_order": {"agree": 3, "disagree": 0}, "mean_difference": -0.003, "mean_absolute_difference_as_percent_of_the_mean_size": 6.2, "mean_absolute_difference_in_changes_between_members_as_percent_of_their_mean_size": 16.3}}}, {"quantity": "the highest climb to pass the defect, in the harder direction, less the clean wall's barrier, in eV", "methods_and_checks": ["Plane-wave PAW DFT at 0 K in the DFT code. The structures are r²SCAN+rVV10's, and the other methods are single points on those, scaled to their own lattices. These barriers are for a periodic cell, and none has been checked against a measurement. In AlN eight defects' effects on one changed by 100% of their mean size, on average, in a cell of twice the area. The wall was held flat, so that all the rows of atoms in one plane reverse together. A wall that moves row by row meets lower barriers."], "members": [{"member": "B in place of Ga paired with Sc in place of Ga, neutral", "r²SCAN+rVV10": 0.258, "r²SCAN": 0.263, "PBEsol": 0.249, "LDA": 0.248, "HSE06": 0.27}, {"member": "Mg in place of Ga paired with Hf in place of Ga, neutral", "r²SCAN+rVV10": 0.245, "r²SCAN": 0.25, "PBEsol": 0.237, "LDA": 0.231, "HSE06": 0.252}, {"member": "Sc in place of Ga paired with Sc in place of Ga, neutral", "r²SCAN+rVV10": 0.117, "r²SCAN": 0.109, "PBEsol": 0.116, "LDA": 0.133, "HSE06": 0.107}], "agreement": {"margin": 0.02, "all methods": {"on_each_member's_sign": {"agree": 3, "disagree": 0}, "on_each_pair's_order": {"agree": 2, "disagree": 0, "too_close_to_tell": 1}}, "r²SCAN against r²SCAN+rVV10": {"on_each_member's_sign": {"agree": 3, "disagree": 0}, "on_each_pair's_order": {"agree": 2, "disagree": 0, "too_close_to_tell": 1}, "mean_difference": 0.000667, "mean_absolute_difference_as_percent_of_the_mean_size": 2.9, "mean_absolute_difference_in_changes_between_members_as_percent_of_their_mean_size": 9.2}, "PBEsol against r²SCAN+rVV10": {"on_each_member's_sign": {"agree": 3, "disagree": 0}, "on_each_pair's_order": {"agree": 2, "disagree": 0, "too_close_to_tell": 1}, "mean_difference": -0.006, "mean_absolute_difference_as_percent_of_the_mean_size": 2.9, "mean_absolute_difference_in_changes_between_members_as_percent_of_their_mean_size": 5.7}, "LDA against r²SCAN+rVV10": {"on_each_member's_sign": {"agree": 3, "disagree": 0}, "on_each_pair's_order": {"agree": 2, "disagree": 0, "too_close_to_tell": 1}, "mean_difference": -0.00267, "mean_absolute_difference_as_percent_of_the_mean_size": 6.5, "mean_absolute_difference_in_changes_between_members_as_percent_of_their_mean_size": 21.3}, "HSE06 against r²SCAN+rVV10": {"on_each_member's_sign": {"agree": 3, "disagree": 0}, "on_each_pair's_order": {"agree": 2, "disagree": 0, "too_close_to_tell": 1}, "mean_difference": 0.003, "mean_absolute_difference_as_percent_of_the_mean_size": 4.7, "mean_absolute_difference_in_changes_between_members_as_percent_of_their_mean_size": 15.6}}}]}